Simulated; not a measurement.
{"material": "P6₃/mmc AuSn(0001) on F-43m AlP(110)", "family": "metals on semiconductors and insulators", "design": {"substrate": "AlP", "film": "AuSn", "fit": 1}, "method": "One abrupt interface between two stoichiometric slabs in vacuum, at 0 K, with the film strained to the substrate. Indices are on the axes of each space group's standard setting. Each crystal was relaxed beforehand in r²SCAN+rVV10 in VASP. The learned potential PET-MAD ranked its faces and endings, and with D3 chose the arrangement, and but for magnetic metals and some other magnets set the film's thinning and inner displacements and each slab's far face, which DFT holds as they are. r²SCAN+rVV10 in our DFT code (PAW, 480 eV, dipole correction) relaxed up to 6 Å on each side of the interface, and the same atoms of each slab alone, for up to three pairs of endings. The values are those of the pair with the highest work of separation less the cost of its two cuts, which is the potential's less what the bare slabs gain in DFT. Band edges are those of the unstrained bulk crystals in HSE06, plus any spin–orbit shift from r²SCAN in VASP, lined up by the atoms' potentials in each slab's middle, and followed to the interface along any field there.", "check_against_measurements": {"summary": "The barriers were compared with published measurements on 249 pairs, whatever face was measured and with a pair's two barriers related by its measured gap, and were 0.45 eV off for electrons and 0.53 for holes (root mean square), with the largest misses on wide gaps. Their differences between two substrates under one metal beat predicting none, though for electrons only narrowly without the gaps of over 5 eV, but those between two metals on one substrate didn't: they were 0.44 eV off against 0.38, though 70% of those measured at 0.2 eV or more had the right sign. The works were compared with those of 62 pairs, mostly from liquid drops on ceramics or glass and then raised by 28% (the median by which the solid metals' calculated surface energies exceed their liquids' measured surface tensions), and were 0.76 J/m² too high on average, most of all on nitrides, SiC and diamond, and their differences were worse than predicting none (1.04 against 0.54 J/m²). The dipole is unchecked. Where two metals' barriers were calculated to differ by 0.65 eV or more, the measured difference was typically a third of that, so a ranking of metals is the calculation's, and may not hold in real contacts. The 25 electron barriers that were calculated at 0.6 eV or less, with 1.5 eV or more for holes, were 0.5 eV too low on average. About a fifth of the library was added after this comparison: most of its magnets, ordered alloys and semimetals, every crystal of over 24 atoms, and those with Pr, Nd or a noble gas. Eleven electron barriers with those metals, seven of them Cr's, were then 0.77 eV off, or 0.43 without Cr on BN, which was 2.2 eV too low. Three more were stopped unfinished.", "properties": {"electron barrier": {"bar": "missed, with an error in a change of substrate of 0.63 eV, against a bar of 0.40 and 1.31 for predicting no change", "least_change_taken_as_resolved": "0.65 eV"}, "hole barrier": {"bar": "missed, with an error in a change of substrate of 0.80 eV, against a bar of 0.40 and 1.71 for predicting no change", "least_change_taken_as_resolved": "0.8 eV"}}, "failed": {"a barrier's change between two metals on one substrate": "an error of 0.44 eV, against a bar of 0.40 and 0.38 for predicting no change", "work of separation": "an error in a change of 1.04 J/m², against a bar of 0.45 and 0.54 for predicting no change"}}, "known_limit": "Against measurements of liquid metals on crystals with a gap, this method's works of separation did worse than predicting no change. They are those of ideal, clean faces, and can be many times the measured ones, above all on diamond, SiC and nitrides. Our DFT code often warns that a k-mesh, which is shifted off Γ, lacks the crystal's symmetry. For 107 bulk crystals with that warning, the HSE06 gaps were within 0.1 eV of VASP's. Its effect on the slabs is untested.", "warnings": ["Nothing tests how far the two crystals would react in time, or whether this interface could be grown. Other faces, endings or oxygen contents can give very different values."], "caution": "Some of these results are doubtful; see the notes after them.", "substrate": {"formula": "AlP", "space_group": "F-43m", "lattice_lengths_A": [5.464, 5.464, 5.464], "face": "(110)", "cells_in_the_ending": 1, "outer_planes_before_relaxing": "AlP, AlP at 1.9 Å", "on_the_relaxed_bare_face": "each element's outermost atom lies at a depth of 0.0 Å for P and 0.6 Å for Al", "hse06_gap_eV": 2.27, "r2scan_rvv10_gap_without_spin_orbit_coupling_eV": 1.86, "spin_orbit_coupling_included": false, "bare_ionisation_energy_eV": 6.28, "bare_electron_affinity_eV": 4.02}, "film": {"formula": "AuSn", "space_group": "P6_3/mmc", "lattice_lengths_A": [4.334, 4.334, 5.586], "face": "(0001)", "cells_in_the_ending": 1, "outer_planes_before_relaxing": "Au, Sn at 1.4 Å, Au at 2.8 Å", "on_the_relaxed_bare_face": "each element's outermost atom lies at a depth of 0.0 Å for Sn and 0.1 Å for Au", "note": "The lattice lengths are the unstrained crystal's, and the bare levels the strained film's.", "bare_work_function_eV": 4.39}, "fit": "5 cells of AuSn(0001) on 4 of AlP(110), with [1-100] along [1-10], in 84.4 Å² and 130 atoms; the film is strained by +2.9% and +0.8% in the plane and −1.0% along its normal", "values": {"electron_barrier_eV": 0.94, "hole_barrier_eV": 1.32, "work_of_separation_J_per_m2": 1.09, "shortest_distance_across_A": 2.41, "interface_dipole_eV": -0.57}, "standard_errors": {}, "definitions": {"electron_barrier_eV": "The substrate's conduction edge less the Fermi level.", "hole_barrier_eV": "The Fermi level less the substrate's valence edge.", "work_of_separation_J_per_m2": "The energy to part the interface into two relaxed slabs, with the film still strained.", "shortest_distance_across_A": "The shortest distance between an atom of the substrate and one of the film.", "interface_dipole_eV": "How far joining raises the film's levels against the substrate's, from where a common vacuum level puts them."}, "search": ["the learned potential PET-MAD, with D3's dispersion, relaxed 32 placings of 2 pairs of endings, and has a work of separation of 1.18 J/m² for this one", "AlP ends, before relaxing and in one cell of its face, in AlP, AlP at 1.9 Å", "AuSn ends, before relaxing and in one cell of its face, in Au, Sn at 1.4 Å, Au at 2.8 Å"], "other_endings": ["in the same DFT with AuSn ending in Sn, Au at 1.4 Å, Sn at 2.8 Å, which ranks 0.33 J/m² behind: electron barrier 0.86 eV, hole barrier 1.40 eV, dipole −0.59 eV and work of separation 1.05 J/m², with a bare work function of 4.29 eV for AuSn and Sn–P nearest across (its joined cell's furthest atom, of Au, moved 1.07 Å)"], "bonding": "shortest distance across 2.41 Å (Au–P, the film's atom first); contacts within 1.17 times their covalent radii and 0.7 Å of both atoms' shortest: Au–P 5.9 per nm² at 2.41–2.75 Å, Au–Al 5.9 per nm² at 2.45–2.81 Å", "structure": {"cell_A": [[-7.727, 0.0, 0.0], [-3.863, -10.927, 0.0], [0.0, 0.0, 44.8]], "symbols": "Al P Al P Al P Al P Al P Al P Al P Al P Al P Al P Al P Al P Al P Al P Al P Al P Al P Al P Al P Al P Al P Al P Al P Al P Al P Al P Al P Al P Al P Al P Al P Al P Al P Al P Al P Al P Al P Al P Al P Al P Sn Au Sn Au Sn Au Sn Au Sn Au Sn Au Sn Au Sn Au Sn Au Sn Au Sn Au Sn Au Sn Au Sn Au Sn Au Sn Au Sn Au Sn Au Sn Au Sn Au Sn Au Sn Au Sn Au Sn Au Sn Au", "substrate_atoms": 80, "positions_from_the_learned_potential_A": [[-5.8, -3.14, 7.25], [-7.73, -4.24, 6.64], [-7.73, -5.46, 8.66], [-5.8, -1.36, 8.76], [-5.79, -2.75, 10.69], [-7.73, -4.12, 10.65], [-7.73, -5.46, 12.6], [-5.8, -1.37, 12.6], [-5.8, -2.73, 14.53], [-7.73, -4.1, 14.53], [-7.73, -5.46, 16.46], [-5.8, -1.37, 16.46], [-5.8, -2.73, 18.4], [-7.73, -4.1, 18.4], [-7.72, -5.46, 20.32], [-5.8, -1.35, 20.32], [-5.78, -2.67, 22.29], [-7.7, -4.03, 22.2], [-7.62, -5.27, 24.2], [-5.68, -1.48, 24.42], [-1.94, -3.14, 7.25], [-3.87, -4.24, 6.64], [-3.86, -5.46, 8.66], [-1.93, -1.36, 8.76], [-1.93, -2.75, 10.69], [-3.86, -4.12, 10.65], [-3.86, -5.46, 12.6], [-1.93, -1.37, 12.6], [-1.93, -2.73, 14.53], [-3.86, -4.1, 14.53], [-3.86, -5.46, 16.46], [-1.93, -1.37, 16.46], [-1.93, -2.73, 18.4], [-3.86, -4.1, 18.4], [-3.86, -5.47, 20.31], [-1.94, -1.37, 20.31], [-1.93, -2.72, 22.25], [-3.88, -4.09, 22.26], [-3.8, -5.76, 23.89], [-1.9, -1.46, 24.24], [-5.8, -8.6, 7.25], [-7.73, -9.7, 6.64], [-7.73, -10.92, 8.66], [-5.8, -6.83, 8.76], [-5.79, -8.21, 10.69], [-7.73, -9.59, 10.65], [-3.86, 0.0, 12.6], [-5.8, -6.83, 12.6], [-5.8, -8.2, 14.53], [-7.73, -9.56, 14.53], [-3.86, 0.0, 16.46], [-5.8, -6.83, 16.46], [-5.8, -8.2, 18.4], [-7.73, -9.56, 18.4], [-3.87, -0.01, 20.31], [-5.8, -6.84, 20.32], [-5.86, -8.22, 22.23], [-7.75, -9.65, 22.29], [-7.6, -10.87, 24.37], [-5.84, -6.9, 24.18], [-9.66, -8.6, 7.25], [-3.87, -9.7, 6.64], [-3.86, -10.92, 8.66], [-9.66, -6.83, 8.76], [-9.66, -8.21, 10.69], [-3.86, -9.59, 10.65], [0.0, 0.0, 12.6], [-9.66, -6.83, 12.6], [-9.66, -8.2, 14.53], [-3.86, -9.56, 14.53], [0.0, 0.0, 16.46], [-9.66, -6.83, 16.46], [-9.66, -8.2, 18.4], [-3.86, -9.56, 18.4], [-0.01, -0.0, 20.3], [-9.65, -6.84, 20.35], [-9.65, -8.25, 22.27], [-3.89, -9.56, 22.24], [-7.69, -0.18, 24.0], [-9.44, -6.85, 24.15], [-7.65, -1.34, 38.16], [-10.2, -10.08, 37.07], [-5.03, -10.08, 35.63], [-10.21, -10.08, 34.23], [-7.65, -1.34, 32.84], [-10.21, -10.08, 31.45], [-5.08, -10.09, 30.05], [-10.23, -10.0, 28.72], [-7.81, -1.39, 27.57], [-10.33, -10.34, 25.99], [-3.78, -3.52, 38.16], [-2.48, -1.34, 37.07], [-5.03, -1.34, 35.63], [-2.48, -1.34, 34.23], [-3.79, -3.53, 32.84], [-2.48, -1.34, 31.45], [-5.04, -1.33, 30.16], [-2.63, -1.48, 28.57], [-3.86, -3.58, 27.22], [-1.45, -3.37, 25.66], [-3.78, -7.89, 38.16], [-2.48, -5.71, 37.07], [-5.03, -5.71, 35.63], [-2.48, -5.71, 34.23], [-3.79, -7.9, 32.84], [-2.48, -5.71, 31.45], [-5.06, -5.74, 30.02], [-2.47, -5.64, 28.79], [-3.99, -8.17, 27.03], [-2.66, -5.89, 26.17], [-7.65, -5.71, 38.16], [-6.34, -3.52, 37.07], [-8.9, -3.53, 35.63], [-6.34, -3.53, 34.23], [-7.65, -5.71, 32.84], [-6.34, -3.53, 31.45], [-8.89, -3.48, 30.13], [-6.3, -3.44, 28.72], [-7.61, -5.54, 27.41], [-6.34, -3.51, 25.82], [-7.65, -10.08, 38.16], [-6.34, -7.89, 37.07], [-8.9, -7.9, 35.63], [-6.34, -7.9, 34.23], [-7.65, -10.09, 32.84], [-6.34, -7.9, 31.45], [-8.86, -7.89, 30.08], [-6.35, -7.89, 28.54], [-7.68, -10.19, 27.51], [-6.53, -8.77, 25.59]], "relaxed_positions_A": [[-5.8, -3.14, 7.25], [-7.73, -4.24, 6.64], [-7.73, -5.46, 8.66], [-5.8, -1.36, 8.76], [-5.79, -2.75, 10.69], [-7.73, -4.12, 10.65], [-7.73, -5.46, 12.6], [-5.8, -1.37, 12.6], [-5.8, -2.73, 14.53], [-7.73, -4.1, 14.53], [-7.73, -5.46, 16.46], [-5.8, -1.37, 16.46], [-5.8, -2.73, 18.4], [-7.73, -4.1, 18.4], [-7.73, -5.46, 20.34], [-5.8, -1.34, 20.31], [-5.79, -2.65, 22.27], [-7.7, -4.01, 22.21], [-7.63, -5.25, 24.21], [-5.73, -1.49, 24.38], [-1.94, -3.14, 7.25], [-3.87, -4.24, 6.64], [-3.86, -5.46, 8.66], [-1.93, -1.36, 8.76], [-1.93, -2.75, 10.69], [-3.86, -4.12, 10.65], [-3.86, -5.46, 12.6], [-1.93, -1.37, 12.6], [-1.93, -2.73, 14.53], [-3.86, -4.1, 14.53], [-3.86, -5.46, 16.46], [-1.93, -1.37, 16.46], [-1.93, -2.73, 18.4], [-3.86, -4.1, 18.4], [-3.86, -5.47, 20.34], [-1.95, -1.36, 20.32], [-1.95, -2.7, 22.27], [-3.89, -4.06, 22.27], [-3.87, -5.66, 23.98], [-1.94, -1.44, 24.27], [-5.8, -8.6, 7.25], [-7.73, -9.7, 6.64], [-7.73, -10.92, 8.66], [-5.8, -6.83, 8.76], [-5.79, -8.21, 10.69], [-7.73, -9.59, 10.65], [-3.86, 0.0, 12.6], [-5.8, -6.83, 12.6], [-5.8, -8.2, 14.53], [-7.73, -9.56, 14.53], [-3.86, 0.0, 16.46], [-5.8, -6.83, 16.46], [-5.8, -8.2, 18.4], [-7.73, -9.56, 18.4], [-3.87, 0.0, 20.34], [-5.8, -6.84, 20.32], [-5.87, -8.22, 22.24], [-7.76, -9.66, 22.34], [-7.65, -10.87, 24.44], [-5.87, -6.88, 24.16], [-9.66, -8.6, 7.25], [-3.87, -9.7, 6.64], [-3.86, -10.92, 8.66], [-9.66, -6.83, 8.76], [-9.66, -8.21, 10.69], [-3.86, -9.59, 10.65], [0.0, 0.0, 12.6], [-9.66, -6.83, 12.6], [-9.66, -8.2, 14.53], [-3.86, -9.56, 14.53], [0.0, 0.0, 16.46], [-9.66, -6.83, 16.46], [-9.66, -8.2, 18.4], [-3.86, -9.56, 18.4], [-0.02, 0.0, 20.32], [-9.65, -6.85, 20.37], [-9.66, -8.26, 22.31], [-3.9, -9.57, 22.25], [-7.74, -0.15, 24.05], [-9.5, -6.74, 24.1], [-7.62, -1.41, 38.18], [-10.17, -10.15, 37.09], [-5.0, -10.15, 35.65], [-10.17, -10.15, 34.24], [-7.62, -1.41, 32.85], [-10.17, -10.15, 31.47], [-5.0, -10.16, 30.08], [-10.17, -10.05, 28.76], [-7.81, -1.43, 27.51], [-10.33, -10.32, 26.0], [-3.75, -3.59, 38.18], [-2.45, -1.41, 37.09], [-5.0, -1.41, 35.65], [-2.45, -1.41, 34.24], [-3.75, -3.6, 32.85], [-2.45, -1.41, 31.47], [-4.98, -1.41, 30.16], [-2.6, -1.46, 28.58], [-3.84, -3.57, 27.16], [-1.44, -3.4, 25.66], [-3.75, -7.96, 38.18], [-2.45, -5.78, 37.09], [-5.0, -5.78, 35.65], [-2.45, -5.78, 34.24], [-3.75, -7.97, 32.85], [-2.45, -5.78, 31.47], [-4.98, -5.77, 29.99], [-2.39, -5.49, 28.8], [-3.96, -8.22, 27.07], [-2.64, -5.97, 26.21], [-7.62, -5.78, 38.18], [-6.31, -3.59, 37.09], [-8.86, -3.6, 35.65], [-6.31, -3.6, 34.24], [-7.62, -5.78, 32.85], [-6.31, -3.6, 31.47], [-8.79, -3.44, 30.12], [-6.26, -3.5, 28.7], [-7.59, -5.61, 27.37], [-6.31, -3.45, 25.82], [-7.62, -10.15, 38.18], [-6.31, -7.96, 37.09], [-8.86, -7.97, 35.65], [-6.31, -7.97, 34.24], [-7.62, -10.15, 32.85], [-6.31, -7.97, 31.47], [-8.81, -7.89, 30.06], [-6.33, -7.95, 28.59], [-7.7, -10.22, 27.47], [-6.48, -8.66, 25.7]], "largest_force_eV_per_A": 0.042}, "notes_on_the_results": {"warnings": ["The joined cell has rearranged, moving an atom of Au in AuSn by 2.2 Å, and another search could end elsewhere.", "Alone, the slab of AuSn has rearranged, moving an atom of Au by 3.1 Å. Its bare levels are that slab's, and the work is measured against it."]}, "run_times": ["structure search with the learned potential PET-MAD and D3 (130 atoms): 285 s on 16 vCPUs (AMD EPYC).", "r²SCAN+rVV10 potentials and edges of a bulk crystal in our DFT code (2 atoms): 12 s on 16 vCPUs (AMD EPYC).", "HSE06 band edges of a bulk crystal in our DFT code (2 atoms): 4 s on 16 vCPUs (AMD EPYC).", "r²SCAN+rVV10 relaxation of a slab in our DFT code, 5 runs (50 to 130 atoms): 40 to 417 s each on 16 vCPUs (AMD EPYC, Intel Xeon).", "r²SCAN+rVV10 single point of a slab in our DFT code, 4 runs (50 to 130 atoms): 95 to 310 s each on 16 vCPUs (AMD EPYC).", "r²SCAN+rVV10 single point of a slab in our DFT code (130 atoms): 312 s on 60 vCPUs (Intel Xeon)."]}